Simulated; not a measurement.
{"reaction": "Sn(C2H5)Cl + Zn(C2H5)2 → Sn(C2H5)2 + Zn(C2H5)Cl", "what": "Exchange of ligands in the gas: Cl on Sn changes places with C2H5 on the Zn of Zn(C2H5)2.", "about": "One reaction of two uncharged molecules in the gas. The first is a precursor for atomic layer or chemical vapour deposition, a fragment of one or the product of its earlier exchanges, and the other a co-reactant, etchant, by-product or radical that it may meet. Such reactions run where doses overlap, and are only analogues of those on a surface. The reaction was listed by rule, so the same pair may react faster in another way, and its molecules may never have been made. Each is taken as a monomer, though some, such as BH3 and many of Al's, dimerise. Formulas show which atoms are joined, and no multiple bonds.", "method": {"program": "PySCF 2.15.1, in Gaussian basis sets with density fitting. Elements beyond Kr have scalar-relativistic core potentials, and lighter ones no relativity.", "search": "The learned potential OrbMol-v2 searched each molecule's shapes, conformers and spins. It sought the path from random guesses with the bonds half made, and by drawing the free molecules together, and followed each saddle down on both sides. Isomers of one complex are taken to interconvert freely.", "structures": "The lowest few forms of each molecule and the lowest path's saddles were relaxed in ωB97X-D3(BJ), in def2-TZVP with def2-SVP on C and H. So were that path's intermediates, and the reactants' complex and the deepest one where the potential binds them by over 34 kJ/mol, in one whole spin. That functional also gave the harmonic vibrations (by finite differences), the dipoles, the Mayer bond orders and the Hirshfeld charges, whose free atoms are spherical, spin-restricted Hartree–Fock ones.", "energies": "Single points on those structures in def2-TZVPD, with no counterpoise correction. ωB97M-V is the main method, and each molecule has the spin that is lowest in it. Open shells are unrestricted, and so is a singlet saddle, pair's complex or molecule with a partly filled d shell, where ωB97X-D3(BJ) finds that lower. Those states were tested for stability only in that functional, from which the others start. The d⁰ molecules of Cr, Ru and Os were tested too, unless a doubt says otherwise, but are taken as open shells only where all four functionals prefer that by 8 kJ/mol or more, since exact exchange favours it. Other singlet molecules are restricted and untested. r²SCAN has no exact exchange, and usually puts barriers too low. Spin–orbit coupling is left out, but for the levels of free O, OH and halogen atoms, which are from separate first-order PBE0 runs in our DFT code.", "CCSD(T)": "On restricted Hartree–Fock orbitals with a frozen core, in def2-TZVPP, plus MP2's change on going to def2-QZVPP. It isn't extrapolated to a complete basis. Transition metals' outer s and p shells, and the d shells of Ga to Br and In to I, are correlated in these valence bases with no counterpoise correction, which overbinds their saddles and complexes (by up to 26 kJ/mol, or 39%, in a few tests in MP2).", "thermal_terms": "Ideal gases at 1 bar, of rigid rotors with unscaled harmonic vibrations, each in one conformer. The entropy of modes under about 100 cm⁻¹ is damped by Grimme's formula. All the methods share these terms.", "rates": "Transition-state theory from the free reactants over each saddle, with Eckart's tunnelling. That is in series with their meeting, as hard spheres 5 Å across, and with the products' parting, by detailed balance with such a meeting (or for a single product, with its falling apart at kT/h). They're forward rates, in the limit of high pressure, with any complex in a steady state. An error of 10 kJ/mol changes one eightfold at 300 °C. The shared entropies' error can be tenfold too, and isn't in the spread."}, "known_errors": ["Against measurements on small molecules, ωB97M-V missed three of our five marks. Its reaction enthalpies are off by 7 kJ/mol on average (8%) in 27 cases with no transition metal, which passed, and by 20 (24%) in 14 with one, which missed. Its 16 rates of abstraction are off threefold on average, which passed. Its 12 other rates are off twentyfold, and their changes between like cases by 106%, which missed. The worst are its only two of transition metals: Ti(NMe2)4 with NH3 is ten million times too slow, for no known reason, and Fe(CO)4 with H2, which changes spin, 20,000 times too fast. Its 20 activation energies are off by 7 kJ/mol (42%), which missed. In that order CCSD(T), which lacks that Ti case, is off by 6%, 16%, elevenfold, eightfold and 21%. Four more cases have no calculated rate. Nearly all the rates are of silanes and germanes, and none is of Mo, W, Ru, Rh or Ir, nor of an exchange between centres, a silylation, an addition to an oxo or a transfer of O.", "In 47 random cases with a rate, most of them small, a separate search from other random starts gave one over ten times higher in 1 (2%), by 300,000 times, and over ten times lower in 2.", "DFT refines only the potential's lowest saddle for a stage, unless that fails. "], "molecules": {"Sn(C2H5)Cl": {"spin": "singlet", "reacting_bonds": ["Sn–Cl 2.37 Å, order 0.95"], "charges_e": ["Sn +0.41"], "dipole_D": 2.95, "symmetry_number": 1}, "Zn(C2H5)2": {"spin": "singlet", "reacting_bonds": ["Zn–C 1.96 Å, order 0.97"], "charges_e": ["Zn +0.48"], "dipole_D": 0.13, "symmetry_number": 2}, "Sn(C2H5)2": {"spin": "singlet", "reacting_bonds": ["Sn–C 2.18 Å, order 0.98"], "charges_e": ["Sn +0.32"], "dipole_D": 0.6, "symmetry_number": 2}, "Zn(C2H5)Cl": {"spin": "singlet", "reacting_bonds": ["Zn–Cl 2.11 Å, order 1.02"], "charges_e": ["Zn +0.50"], "dipole_D": 2.61, "symmetry_number": 1}}, "reaction_enthalpy_at_298_K_kJ_mol": {"ωB97M-V": -2.8, "PW6B95-D3(BJ)": 0.6, "PBE0-D3(BJ)": -2.0, "r²SCAN-D4": 0.8, "CCSD(T)": -4.3, "range": "5.1 kJ/mol, of values near zero", "signs": "too near zero to tell"}, "of_which_zero_point_kJ_mol": -0.6, "reaction_entropy_at_298_K_J_mol_K": -16.4, "ωB97M-V_reaction_free_energy_at_1_bar_kJ_mol": {"100 °C": 3.4, "200 °C": 5.1, "300 °C": 6.8, "400 °C": 8.5}, "paths": [{"whole_spin": "singlet", "tries": 100, "path": "The lowest found. A lower one may exist.", "stages": [{"no_barrier": "On the potential the free reactants can fall together into the products' complex with no barrier. ωB97X-D3(BJ) single points at 20 places on that approach, from +3 to -82 kJ/mol over those molecules in their lowest spins, show none over 4 kJ/mol, though one between two of them wouldn't show, and that functional and basis tend to bind more than ωB97M-V does."}], "lowest_complexes_found": [{"what": "an intermediate with both the old and the new bonds, off the path that was found", "enthalpy_over_the_free_reactants_at_298_K_kJ_mol": {"ωB97M-V": -61.7, "PW6B95-D3(BJ)": -63.4, "PBE0-D3(BJ)": -62.7, "r²SCAN-D4": -67.3, "range": "5.6 kJ/mol, 9% of their mean size", "signs": "agree"}, "entropy_at_298_K_J_mol_K": -194.1, "parting": ["Sn–Cl 2.61 Å, order 0.45", "Zn–C 2.45 Å, order 0.22"], "forming": ["Sn–C 2.27 Å, order 0.79", "Zn–Cl 2.31 Å, order 0.63"], "other_bonds_between_the_two": ["Sn–Zn 2.75 Å, order 0.12", "C–Zn 2.46 Å, order 0.23"], "charge_on_the_first_reactants_atoms_e": -0.09}]}], "rates": {"no_saddle": "The methods enter only by the reaction's free energy, so their agreement says nothing of the rate's error.", "°C": [100, 200, 300, 400], "log10_rate_constant_cm3_per_molecule_and_s": {"ωB97M-V": [-10.2, -10.2, -10.2, -10.2], "PW6B95-D3(BJ)": [-10.6, -10.5, -10.5, -10.4], "PBE0-D3(BJ)": [-10.3, -10.3, -10.3, -10.3], "r²SCAN-D4": [-10.6, -10.5, -10.5, -10.4], "CCSD(T)": [-10.0, -10.1, -10.1, -10.1], "range": [0.6, 0.4, 0.4, 0.3]}, "ωB97M-V_log10_chance_per_collision": [-0.6, -0.7, -0.7, -0.7], "ωB97M-V_limited_at_300_°C_by": "the products' parting, so this is only a ceiling, and the need to line up can make the real rate far lower"}, "run_times": ["search over shapes, conformers and spins, with the learned potential OrbMol-v2, 4 runs (9 to 15 atoms): 19 to 85 s each on 4 vCPUs (AMD EPYC).", "ωB97X-D3(BJ) relaxations and vibrations, and single points in four functionals, in PySCF, 2 runs (9 atoms): 205 to 321 s each on 4 vCPUs (AMD EPYC).", "ωB97X-D3(BJ) relaxations and vibrations, and single points in four functionals, in PySCF, 2 runs (15 atoms): 303 to 625 s each on 8 vCPUs (AMD EPYC, Intel Xeon).", "search for a reaction's path, with the learned potential OrbMol-v2 (24 atoms): 531 s on 16 vCPUs (Intel Xeon).", "ωB97X-D3(BJ) single points along a path, in PySCF (24 atoms): 711 s on 8 vCPUs (AMD EPYC).", "ωB97X-D3(BJ) relaxation of a complex, its vibrations, and single points in four functionals, in PySCF, 2 runs (24 atoms): 3,279 to 3,870 s each on 8 vCPUs (AMD EPYC).", "CCSD(T) in a triple-zeta basis, and MP2 in that and a quadruple-zeta one, in PySCF, 2 runs (9 atoms): 164 to 350 s each on 8 vCPUs (AMD EPYC).", "CCSD(T) in a triple-zeta basis, and MP2 in that and a quadruple-zeta one, in PySCF, 2 runs (15 atoms): 892 to 1,568 s each on 16 vCPUs (AMD EPYC)."]}